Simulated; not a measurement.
{"series": "The (10-10) films of Al3Ir (space group P6_3/mmc) with both faces ending in Al", "what_changes": "the thickness", "about": "These values are gathered from the members' own records, and the series may have further members that aren't given here. A pair of members is compared in the methods that have both. The methods disagree on it if two put it in opposite orders, each by more than any stated margin, and it's otherwise too close to tell if one is within that margin. Signs are counted likewise. A percentage is null where the mean size is within the margin. Agreement between methods doesn't show that they're right.", "quantities": [{"quantity": "the ballistic conductance per area along [1-210], in 1/(fΩ m²)", "methods_and_checks": ["Plane-wave DFT in VASP, for perfect, free-standing cuts through the crystal, relaxed in r²SCAN in their shortest repeat, and scaled to each other method's lattice. PBEsol+SOC has spin–orbit coupling. Sizes are nominal. The ballistic conductance counts the open channels at 300 K, and isn't a resistivity. It hasn't been checked against measurements."], "members": [{"member": "0.46 nm, of Al8Ir2", "note": "An atom moved by 0.8 Å from the ideal cut, so this has partly rebuilt itself, and may no longer have the named faces or the crystal's packing.", "r²SCAN": 0.605, "PBEsol": 0.598, "RPBE": 0.583, "PBEsol+SOC": 0.518}, {"member": "0.83 nm, of Al14Ir4", "r²SCAN": 0.36, "PBEsol": 0.358, "RPBE": 0.335, "PBEsol+SOC": 0.342}, {"member": "1.20 nm, of Al20Ir6", "note": "An atom moved by 0.6 Å from the ideal cut, so this has partly rebuilt itself, and may no longer have the named faces or the crystal's packing.", "r²SCAN": 0.328, "PBEsol": 0.355, "RPBE": 0.343, "PBEsol+SOC": 0.315}, {"member": "1.94 nm, of Al32Ir10", "note": "An atom moved by 1.3 Å from the ideal cut, so this has partly rebuilt itself, and may no longer have the named faces or the crystal's packing.", "r²SCAN": 0.366, "PBEsol": 0.373, "RPBE": 0.365, "PBEsol+SOC": 0.365}], "agreement": {"margin": 0.007, "all methods": {"on_each_member's_sign": {"agree": 4, "disagree": 0}, "on_each_pair's_order": {"agree": 4, "disagree": 1, "too_close_to_tell": 1}}, "PBEsol against r²SCAN": {"on_each_member's_sign": {"agree": 4, "disagree": 0}, "on_each_pair's_order": {"agree": 4, "disagree": 0, "too_close_to_tell": 2}, "mean_difference": 0.00625, "mean_absolute_difference_as_percent_of_the_mean_size": 2.6, "mean_absolute_difference_in_changes_between_members_as_percent_of_their_mean_size": 13.3}, "RPBE against r²SCAN": {"on_each_member's_sign": {"agree": 4, "disagree": 0}, "on_each_pair's_order": {"agree": 4, "disagree": 1, "too_close_to_tell": 1}, "mean_difference": -0.00825, "mean_absolute_difference_as_percent_of_the_mean_size": 3.8, "mean_absolute_difference_in_changes_between_members_as_percent_of_their_mean_size": 16.8}, "PBEsol+SOC against r²SCAN": {"on_each_member's_sign": {"agree": 4, "disagree": 0}, "on_each_pair's_order": {"agree": 5, "disagree": 0, "too_close_to_tell": 1}, "mean_difference": -0.0297, "mean_absolute_difference_as_percent_of_the_mean_size": 7.2, "mean_absolute_difference_in_changes_between_members_as_percent_of_their_mean_size": 31.4}}}, {"quantity": "the ballistic conductance per area along [0001], in 1/(fΩ m²)", "methods_and_checks": ["Plane-wave DFT in VASP, for perfect, free-standing cuts through the crystal, relaxed in r²SCAN in their shortest repeat, and scaled to each other method's lattice. PBEsol+SOC has spin–orbit coupling. Sizes are nominal. The ballistic conductance counts the open channels at 300 K, and isn't a resistivity. It hasn't been checked against measurements."], "members": [{"member": "0.46 nm, of Al8Ir2", "note": "An atom moved by 0.8 Å from the ideal cut, so this has partly rebuilt itself, and may no longer have the named faces or the crystal's packing.", "r²SCAN": 0.64, "PBEsol": 0.656, "RPBE": 0.653, "PBEsol+SOC": 0.488}, {"member": "0.83 nm, of Al14Ir4", "r²SCAN": 0.153, "PBEsol": 0.168, "RPBE": 0.164, "PBEsol+SOC": 0.146}, {"member": "1.20 nm, of Al20Ir6", "note": "An atom moved by 0.6 Å from the ideal cut, so this has partly rebuilt itself, and may no longer have the named faces or the crystal's packing.", "r²SCAN": 0.15, "PBEsol": 0.174, "RPBE": 0.171, "PBEsol+SOC": 0.154}, {"member": "1.94 nm, of Al32Ir10", "note": "An atom moved by 1.3 Å from the ideal cut, so this has partly rebuilt itself, and may no longer have the named faces or the crystal's packing.", "r²SCAN": 0.177, "PBEsol": 0.192, "RPBE": 0.187, "PBEsol+SOC": 0.164}], "agreement": {"margin": 0.01, "all methods": {"on_each_member's_sign": {"agree": 4, "disagree": 0}, "on_each_pair's_order": {"agree": 4, "disagree": 0, "too_close_to_tell": 2}}, "PBEsol against r²SCAN": {"on_each_member's_sign": {"agree": 4, "disagree": 0}, "on_each_pair's_order": {"agree": 5, "disagree": 0, "too_close_to_tell": 1}, "mean_difference": 0.0175, "mean_absolute_difference_as_percent_of_the_mean_size": 6.3, "mean_absolute_difference_in_changes_between_members_as_percent_of_their_mean_size": 1.9}, "RPBE against r²SCAN": {"on_each_member's_sign": {"agree": 4, "disagree": 0}, "on_each_pair's_order": {"agree": 5, "disagree": 0, "too_close_to_tell": 1}, "mean_difference": 0.0138, "mean_absolute_difference_as_percent_of_the_mean_size": 4.9, "mean_absolute_difference_in_changes_between_members_as_percent_of_their_mean_size": 2.3}, "PBEsol+SOC against r²SCAN": {"on_each_member's_sign": {"agree": 4, "disagree": 0}, "on_each_pair's_order": {"agree": 4, "disagree": 0, "too_close_to_tell": 2}, "mean_difference": -0.042, "mean_absolute_difference_as_percent_of_the_mean_size": 15.7, "mean_absolute_difference_in_changes_between_members_as_percent_of_their_mean_size": 31.7}}}, {"quantity": "the excess energy over the bulk and any surplus element, for the nominal surface, as a mean of both faces, in J/m²", "methods_and_checks": ["Plane-wave DFT in VASP, for perfect, free-standing cuts through the crystal, relaxed in r²SCAN in their shortest repeat, and scaled to each other method's lattice. PBEsol+SOC has spin–orbit coupling. Sizes are nominal. The ballistic conductance counts the open channels at 300 K, and isn't a resistivity. It hasn't been checked against measurements."], "members": [{"member": "0.46 nm, of Al8Ir2", "note": "An atom moved by 0.8 Å from the ideal cut, so this has partly rebuilt itself, and may no longer have the named faces or the crystal's packing.", "r²SCAN": 1.52, "PBEsol": 1.52, "RPBE": 1.23}, {"member": "0.83 nm, of Al14Ir4", "r²SCAN": 1.55, "PBEsol": 1.56, "RPBE": 1.27}, {"member": "1.20 nm, of Al20Ir6", "note": "An atom moved by 0.6 Å from the ideal cut, so this has partly rebuilt itself, and may no longer have the named faces or the crystal's packing.", "r²SCAN": 1.55, "PBEsol": 1.56, "RPBE": 1.27}, {"member": "1.94 nm, of Al32Ir10", "note": "An atom moved by 1.3 Å from the ideal cut, so this has partly rebuilt itself, and may no longer have the named faces or the crystal's packing.", "r²SCAN": 1.45, "PBEsol": 1.48, "RPBE": 1.15}], "agreement": {"margin": 0.03, "all methods": {"on_each_member's_sign": {"agree": 4, "disagree": 0}, "on_each_pair's_order": {"agree": 3, "disagree": 0, "too_close_to_tell": 3}}, "PBEsol against r²SCAN": {"on_each_member's_sign": {"agree": 4, "disagree": 0}, "on_each_pair's_order": {"agree": 3, "disagree": 0, "too_close_to_tell": 3}, "mean_difference": 0.0125, "mean_absolute_difference_as_percent_of_the_mean_size": 0.8, "mean_absolute_difference_in_changes_between_members_as_percent_of_their_mean_size": 27.3}, "RPBE against r²SCAN": {"on_each_member's_sign": {"agree": 4, "disagree": 0}, "on_each_pair's_order": {"agree": 3, "disagree": 0, "too_close_to_tell": 3}, "mean_difference": -0.288, "mean_absolute_difference_as_percent_of_the_mean_size": 18.9, "mean_absolute_difference_in_changes_between_members_as_percent_of_their_mean_size": 21.2}}}]}